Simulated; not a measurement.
{"reaction": "AlH(C2H5)2 + BH3 → AlH2(C2H5) + BH2CH2CH3", "what": "Exchange of ligands in the gas: C2H5 on Al changes places with H on the B of BH3.", "about": "One reaction of two uncharged molecules in the gas. The first is a precursor for atomic layer or chemical vapour deposition, a fragment of one or the product of its earlier exchanges, and the other a co-reactant, etchant, by-product or radical that it may meet. Such reactions run where doses overlap, and are only analogues of those on a surface. The reaction was listed by rule, so the same pair may react faster in another way, and its molecules may never have been made. Each is taken as a monomer, though some, such as BH3 and many of Al's, dimerise. Formulas show which atoms are joined, and no multiple bonds.", "method": {"program": "PySCF 2.15.1, in Gaussian basis sets with density fitting. Elements beyond Kr have scalar-relativistic core potentials, and lighter ones no relativity.", "search": "The learned potential OrbMol-v2 searched each molecule's shapes, conformers and spins. It sought the path from random guesses with the bonds half made, and by drawing the free molecules together, and followed each saddle down on both sides. Isomers of one complex are taken to interconvert freely.", "structures": "The lowest few forms of each molecule and the lowest path's saddles were relaxed in ωB97X-D3(BJ), in def2-TZVP with def2-SVP on C and H. So were that path's intermediates, and the reactants' complex and the deepest one where the potential binds them by over 34 kJ/mol, in one whole spin. That functional also gave the harmonic vibrations (by finite differences), the dipoles, the Mayer bond orders and the Hirshfeld charges, whose free atoms are spherical, spin-restricted Hartree–Fock ones.", "energies": "Single points on those structures in def2-TZVPD, with no counterpoise correction. ωB97M-V is the main method, and each molecule has the spin that is lowest in it. Open shells are unrestricted, and so is a singlet saddle, pair's complex or molecule with a partly filled d shell, where ωB97X-D3(BJ) finds that lower. Those states were tested for stability only in that functional, from which the others start. The d⁰ molecules of Cr, Ru and Os were tested too, unless a doubt says otherwise, but are taken as open shells only where all four functionals prefer that by 8 kJ/mol or more, since exact exchange favours it. Other singlet molecules are restricted and untested. r²SCAN has no exact exchange, and usually puts barriers too low. Spin–orbit coupling is left out, but for the levels of free O, OH and halogen atoms, which are from separate first-order PBE0 runs in our DFT code.", "CCSD(T)": "On restricted Hartree–Fock orbitals with a frozen core, in def2-TZVPP, plus MP2's change on going to def2-QZVPP. It isn't extrapolated to a complete basis. Transition metals' outer s and p shells, and the d shells of Ga to Br and In to I, are correlated in these valence bases with no counterpoise correction, which overbinds their saddles and complexes (by up to 26 kJ/mol, or 39%, in a few tests in MP2).", "thermal_terms": "Ideal gases at 1 bar, of rigid rotors with unscaled harmonic vibrations, each in one conformer. The entropy of modes under about 100 cm⁻¹ is damped by Grimme's formula. All the methods share these terms.", "rates": "Transition-state theory from the free reactants over each saddle, with Eckart's tunnelling. That is in series with their meeting, as hard spheres 5 Å across, and with the products' parting, by detailed balance with such a meeting (or for a single product, with its falling apart at kT/h). They're forward rates, in the limit of high pressure, with any complex in a steady state. An error of 10 kJ/mol changes one eightfold at 300 °C. The shared entropies' error can be tenfold too, and isn't in the spread."}, "known_errors": ["Against measurements on small molecules, ωB97M-V missed three of our five marks. Its reaction enthalpies are off by 7 kJ/mol on average (8%) in 27 cases with no transition metal, which passed, and by 20 (24%) in 14 with one, which missed. Its 16 rates of abstraction are off threefold on average, which passed. Its 12 other rates are off twentyfold, and their changes between like cases by 106%, which missed. The worst are its only two of transition metals: Ti(NMe2)4 with NH3 is ten million times too slow, for no known reason, and Fe(CO)4 with H2, which changes spin, 20,000 times too fast. Its 20 activation energies are off by 7 kJ/mol (42%), which missed. In that order CCSD(T), which lacks that Ti case, is off by 6%, 16%, elevenfold, eightfold and 21%. Four more cases have no calculated rate. Nearly all the rates are of silanes and germanes, and none is of Mo, W, Ru, Rh or Ir, nor of an exchange between centres, a silylation, an addition to an oxo or a transfer of O.", "In 47 random cases with a rate, most of them small, a separate search from other random starts gave one over ten times higher in 1 (2%), by 300,000 times, and over ten times lower in 2.", "DFT refines only the potential's lowest saddle for a stage, unless that fails. "], "molecules": {"AlH(C2H5)2": {"spin": "singlet", "reacting_bonds": ["Al–C 1.96 Å, order 1.03"], "charges_e": ["Al +0.54"], "dipole_D": 0.71, "symmetry_number": 1}, "BH3": {"spin": "singlet", "reacting_bonds": ["B–H 1.20 Å, order 0.98"], "charges_e": ["B +0.18"], "dipole_D": 0.0, "symmetry_number": 6}, "AlH2(C2H5)": {"spin": "singlet", "reacting_bonds": ["Al–H 1.59 Å, order 0.95"], "charges_e": ["Al +0.51"], "dipole_D": 0.8, "symmetry_number": 1}, "BH2CH2CH3": {"spin": "singlet", "reacting_bonds": ["B–C 1.56 Å, order 1.10"], "charges_e": ["B +0.17"], "dipole_D": 0.69, "symmetry_number": 1}}, "reaction_enthalpy_at_298_K_kJ_mol": {"ωB97M-V": -21.5, "PW6B95-D3(BJ)": -22.2, "PBE0-D3(BJ)": -23.6, "r²SCAN-D4": -22.8, "CCSD(T)": -18.3, "range": "5.3 kJ/mol, 24% of their mean size", "signs": "agree"}, "of_which_zero_point_kJ_mol": 0.8, "reaction_entropy_at_298_K_J_mol_K": 28.7, "ωB97M-V_reaction_free_energy_at_1_bar_kJ_mol": {"100 °C": -32.6, "200 °C": -36.2, "300 °C": -39.8, "400 °C": -43.5}, "paths": [{"whole_spin": "singlet", "tries": 88, "path": "The lowest found. A lower one may exist.", "stages": [{"no_barrier": "On the potential the free reactants can fall together into an intermediate with both the old and the new bonds with no barrier. ωB97X-D3(BJ) single points at 25 places on that approach, from +2 to -166 kJ/mol over those molecules in their lowest spins, show none over 4 kJ/mol, though one between two of them wouldn't show, and that functional and basis tend to bind more than ωB97M-V does."}, {"no_barrier": "On the potential the free products can fall together into an intermediate with both the old and the new bonds with no barrier. ωB97X-D3(BJ) single points at 16 places on that approach, from +2 to -146 kJ/mol over those molecules in their lowest spins, show none over 4 kJ/mol, though one between two of them wouldn't show, and that functional and basis tend to bind more than ωB97M-V does."}], "lowest_complexes_found": [{"what": "the reactants' complex", "enthalpy_over_the_free_reactants_at_298_K_kJ_mol": {"ωB97M-V": -172.6, "PW6B95-D3(BJ)": -184.5, "PBE0-D3(BJ)": -191.0, "r²SCAN-D4": -191.1, "range": "18.5 kJ/mol, 10% of their mean size", "signs": "agree"}, "entropy_at_298_K_J_mol_K": -157.2, "parting": ["Al–C 1.95 Å, order 1.08", "B–H 1.28 Å, order 0.54"], "forming": ["Al–H 1.77 Å, order 0.41", "B–C 3.51 Å, order 0.00"], "other_bonds_between_the_two": ["Al–B 2.18 Å, order 0.38", "H–B 1.28 Å, order 0.54"], "charge_on_the_first_reactants_atoms_e": 0.22}, {"what": "an intermediate with both the old and the new bonds", "enthalpy_over_the_free_reactants_at_298_K_kJ_mol": {"ωB97M-V": -143.7, "PW6B95-D3(BJ)": -155.3, "PBE0-D3(BJ)": -163.2, "r²SCAN-D4": -161.2, "range": "19.5 kJ/mol, 13% of their mean size", "signs": "agree"}, "entropy_at_298_K_J_mol_K": -166.6, "parting": ["Al–C 2.20 Å, order 0.39", "B–H 1.29 Å, order 0.54"], "forming": ["Al–H 1.75 Å, order 0.41", "B–C 1.69 Å, order 0.78"], "other_bonds_between_the_two": ["Al–B 2.14 Å, order 0.40"], "charge_on_the_first_reactants_atoms_e": 0.22}]}], "rates": {"no_saddle": "The methods enter only by the reaction's free energy, so their agreement says nothing of the rate's error.", "°C": [100, 200, 300, 400], "log10_rate_constant_cm3_per_molecule_and_s": {"hard spheres": [-9.2, -9.1, -9.1, -9.1]}, "ωB97M-V_log10_chance_per_collision": [0.0, 0.0, 0.0, 0.0], "ωB97M-V_limited_at_300_°C_by": "the reactants' meeting, so this is only a ceiling, and the need to line up can make the real rate far lower"}, "doubts": ["Some of these results are doubtful; see the notes after them."], "notes_on_the_results": {"doubts": ["At 100 °C and 1 bar a complex's free energy in ωB97M-V is 81 kJ/mol under both the free reactants' and the products'. So once collisions have cooled it the pair can be held there, and the products may come far more slowly than this rate, which counts only free reactants."]}, "run_times": ["search over shapes, conformers and spins, with the learned potential OrbMol-v2, 4 runs (4 to 16 atoms): 12 to 45 s each on 4 vCPUs (AMD EPYC).", "ωB97X-D3(BJ) relaxations and vibrations, and single points in four functionals, in PySCF, 4 runs (4 to 16 atoms): 14 to 481 s each on 4 vCPUs (AMD EPYC, Intel Xeon).", "search for a reaction's path, with the learned potential OrbMol-v2 (20 atoms): 497 s on 16 vCPUs (AMD EPYC).", "ωB97X-D3(BJ) single points along a path, in PySCF, 2 runs (20 atoms): 142 to 212 s each on 8 vCPUs (AMD EPYC).", "ωB97X-D3(BJ) relaxation of a complex, its vibrations, and single points in four functionals, in PySCF, 2 runs (20 atoms): 441 to 908 s each on 8 vCPUs (AMD EPYC).", "CCSD(T) in a triple-zeta basis, and MP2 in that and a quadruple-zeta one, in PySCF (16 atoms): 647 s on 16 vCPUs (AMD EPYC).", "CCSD(T) in a triple-zeta basis, and MP2 in that and a quadruple-zeta one, in PySCF, 3 runs (4 to 10 atoms): 5 to 125 s each on 4 vCPUs (AMD EPYC, Intel Xeon)."]}